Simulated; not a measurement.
{"title": "Ordered monolayers of R–PO(OH)₂ (R = undecyl) on bare Ni(111)", "method": "Plane-wave PAW DFT in VASP 6.6.1, at 0 K with no vibrations. rev-vdW-DF2 relaxed the structures, and r²SCAN+rVV10, optB88-vdW and BEEF-vdW are single points on those. The three vdW-DFs use VASP's recommended PAW datasets at 500 eV, and r²SCAN+rVV10 harder ones at 600 eV. The single points have real-space projectors, a dipole correction and on a metal a finer mesh of k-points than the relaxations. Smearing is Gaussian, of 0.15 eV on a metal and otherwise 0.03, and energies are extrapolated to none. At each density, rigid molecules with extended chains were packed from random starts, the learned potential PET-MAD-S with D3 relaxed and varied the best of those, and DFT relaxed the lowest few. The free molecule is the lowest of up to four conformers, with its chain extended. A second search on the potential began from the lowest arrangements of the heads and their protons that it had found with ethyl tails. The face is a ferromagnet, with collinear spins.", "known_errors": "This kind of calculation missed our marks against measured monolayers, each of which was compared at its measured density, or else at the one with the lowest energy per molecule. For 33 layers the change of work function was off by 0.5 to 0.6 eV (69 to 87%, by the functional), mostly too negative, which is about as poor as guessing one value. Only 8 of those were measured from a clean face, and there rev-vdW-DF2 was off by 0.4 eV (56%). The tilts of 22 were off by 23° (109%), mostly too large. The thicknesses of 13 were off by 18%, and the densities of 18 by 19%, both mostly too small. The energies are unchecked. A second, harder search of 55 random layers found a packing over 0.1 eV lower for 3 of them, by up to 0.3 eV (16%). It moved their changes of work function, which depend strongly on the packing, by about 0.14 eV (12%) on average, and by up to 1.6 eV. Finer k-points moved 16 layers' energies by at most 0.02 eV (0.3% on average). The layer is a perfect crystal with at most three molecules in its cell, on a flat face. So small a cell can space the heads unevenly, which overstates a layer's crowding. A real layer has disordered chains, domains and pinholes, and may rebuild the face, as thiolates do on Cu, Ag and Au by binding adatoms. The search started from the stated form of the head, with acidic protons free to move, so another form may be lower. No barrier to forming the layer, or to its falling apart, was calculated. The energies leave out the entropy that a gas loses on binding, and any solvent, so they don't by themselves say which density forms. ", "face": {"name": "bare Ni(111)", "made": "The slab was cut from the bulk crystal, with 4 atomic layers. The lowest 2 are held at the bulk's places. It keeps the lattice constants of r²SCAN+rVV10, and was relaxed again in each layer's own cell."}, "molecule": {"formula": "C₁₁H₂₅O₃P", "smiles": "OP(=O)(O)CCCCCCCCCCC", "R": "undecyl"}, "equation": "R–PO(OH)₂ → RPO₃H* + ½ H₂", "notation": "* marks what is on the face, and a negative energy is downhill from the clean face and the gas. A tilt is from the face's normal, and the thickness runs from the clean face's highest atom to each molecule's highest, both other than H, and is averaged over the cell's molecules. The change of work function is that of the vacuum level over the face, against that under the slab. The change of moment is the whole cell's spin less the clean slab's, and is uncertain by about 0.2 μB, a third of a thiolate's.", "layers": [{"molecules_per_nm²": 4.81, "area_per_molecule_Å²": 20.8, "molecules_in_the_cell": 1, "k_points": "8×10, and 6×7 in r²SCAN+rVV10", "energy_of_the_equation_per_molecule_eV": {"rev-vdW-DF2": -2.33, "r²SCAN+rVV10": -2.72, "optB88-vdW": -2.83, "BEEF-vdW": -1.79}, "energy_per_area_in_rev-vdW-DF2_eV_per_nm²": -11.2, "change_of_work_function_eV": {"rev-vdW-DF2": -1.32, "r²SCAN+rVV10": -1.21, "optB88-vdW": -1.28, "BEEF-vdW": -1.13}, "change_of_moment_per_molecule_μB": {"rev-vdW-DF2": 0.2, "r²SCAN+rVV10": 0.1, "optB88-vdW": 0.2, "BEEF-vdW": 0.2}, "work_function_of_the_clean_slab_eV": {"rev-vdW-DF2": 5.36, "r²SCAN+rVV10": 5.02, "optB88-vdW": 5.39, "BEEF-vdW": 5.28}, "tilt_of_each_tail_degrees": [21], "thickness_Å": 16.2, "gauche_bonds_within_the_cell's_tails": 0, "each_molecule's_bonds_to_the_face_Å": ["O–Ni 1.94, O–Ni 2.00"], "packings_relaxed_with_the_potential": 237, "DFT's_other_packings_above_it_eV_per_molecule": [0.12, 0.12]}, {"molecules_per_nm²": 3.85, "area_per_molecule_Å²": 26.0, "molecules_in_the_cell": 1, "k_points": "7×10, and 5×8 in r²SCAN+rVV10", "energy_of_the_equation_per_molecule_eV": {"rev-vdW-DF2": -2.19, "r²SCAN+rVV10": -2.65, "optB88-vdW": -2.72, "BEEF-vdW": -1.47}, "energy_per_area_in_rev-vdW-DF2_eV_per_nm²": -8.4, "change_of_work_function_eV": {"rev-vdW-DF2": -1.06, "r²SCAN+rVV10": -1.0, "optB88-vdW": -1.0, "BEEF-vdW": -0.9}, "change_of_moment_per_molecule_μB": {"rev-vdW-DF2": 0.2, "r²SCAN+rVV10": 0.2, "optB88-vdW": 0.2, "BEEF-vdW": 0.2}, "work_function_of_the_clean_slab_eV": {"rev-vdW-DF2": 5.37, "r²SCAN+rVV10": 5.0, "optB88-vdW": 5.39, "BEEF-vdW": 5.28}, "tilt_of_each_tail_degrees": [50], "thickness_Å": 12.3, "gauche_bonds_within_the_cell's_tails": 0, "each_molecule's_bonds_to_the_face_Å": ["O–Ni 1.96, O–Ni 2.00"], "packings_relaxed_with_the_potential": 240, "DFT's_other_packings_above_it_eV_per_molecule": [0.0, 0.01]}, {"molecules_per_nm²": 3.21, "area_per_molecule_Å²": 31.2, "molecules_in_the_cell": 1, "k_points": "7×9, and 5×6 in r²SCAN+rVV10", "energy_of_the_equation_per_molecule_eV": {"rev-vdW-DF2": -2.26, "r²SCAN+rVV10": -2.66, "optB88-vdW": -2.76, "BEEF-vdW": -1.68}, "energy_per_area_in_rev-vdW-DF2_eV_per_nm²": -7.3, "change_of_work_function_eV": {"rev-vdW-DF2": -1.19, "r²SCAN+rVV10": -1.15, "optB88-vdW": -1.15, "BEEF-vdW": -1.03}, "change_of_moment_per_molecule_μB": {"rev-vdW-DF2": 0.1, "r²SCAN+rVV10": 0.2, "optB88-vdW": 0.1, "BEEF-vdW": 0.2}, "work_function_of_the_clean_slab_eV": {"rev-vdW-DF2": 5.38, "r²SCAN+rVV10": 5.02, "optB88-vdW": 5.38, "BEEF-vdW": 5.28}, "tilt_of_each_tail_degrees": [57], "thickness_Å": 11.2, "gauche_bonds_within_the_cell's_tails": 0, "each_molecule's_bonds_to_the_face_Å": ["O–Ni 1.94, O–Ni 1.99"], "packings_relaxed_with_the_potential": 239, "DFT's_other_packings_above_it_eV_per_molecule": [0.0, 0.19]}], "between_the_densities": {"molecules_per_nm²_with_the_lowest_energy_per_molecule": {"rev-vdW-DF2": 4.81, "r²SCAN+rVV10": 4.81, "optB88-vdW": 4.81, "BEEF-vdW": 4.81}, "one_density_is_within_0.05_eV_of_the_lowest_in_every_method": true, "energy_of_each_added_molecule_eV": {"from 3.21 to 3.85 per nm²": {"rev-vdW-DF2": -1.9, "r²SCAN+rVV10": -2.6, "optB88-vdW": -2.5, "BEEF-vdW": -0.4}, "from 3.85 to 4.81 per nm²": {"rev-vdW-DF2": -2.9, "r²SCAN+rVV10": -3.0, "optB88-vdW": -3.3, "BEEF-vdW": -3.1}}, "note": "An added molecule's energy is a small difference between two layers, which magnifies their errors several times."}, "structure_of_one_layer": {"molecules_per_nm²": 4.81, "cell_Å": [[-4.901, 0.0, 0.0], [0.0, -4.244, 0.0], [0.0, 0.0, 42.0]], "atoms_Å": ["Ni -2.45 -2.83 1.00 held", "Ni -1.23 -3.54 3.00 held", "Ni -4.88 0.00 5.05", "Ni -3.66 -0.71 7.07", "Ni 0.00 -2.83 1.00 held", "Ni -3.68 -3.54 3.00 held", "Ni -2.45 -0.01 5.00", "Ni -1.23 -0.71 6.96", "Ni -1.23 -0.71 1.00 held", "Ni 0.00 -1.41 3.00 held", "Ni -3.69 -2.12 5.03", "Ni -2.46 -2.84 6.96", "Ni -3.68 -0.71 1.00 held", "Ni -2.45 -1.41 3.00 held", "Ni -1.21 -2.13 5.01", "Ni -4.94 -2.84 7.14", "O -5.17 -0.64 10.52", "P -4.18 -1.68 9.87", "O -3.18 -0.98 8.93", "O -5.02 -2.77 9.14", "C -3.25 -2.39 11.24", "C -4.04 -2.64 12.53", "C -3.17 -3.24 13.63", "C -3.96 -3.54 14.90", "C -3.11 -4.13 16.03", "C -3.92 -4.46 17.28", "C -3.08 -5.03 18.42", "C -3.90 -5.38 19.66", "C -3.05 -5.94 20.81", "C -3.86 -6.29 22.05", "C -3.00 -6.84 23.19", "H -5.23 -4.02 9.95", "H -2.41 -1.68 11.42", "H -2.78 -3.32 10.86", "H -4.48 -1.69 12.88", "H -4.89 -3.32 12.32", "H -2.69 -4.17 13.26", "H -2.33 -2.55 13.86", "H -4.78 -4.24 14.66", "H -4.45 -2.61 15.26", "H -2.60 -5.05 15.67", "H -2.30 -3.42 16.28", "H -4.73 -5.17 17.02", "H -4.43 -3.54 17.63", "H -2.28 -4.31 18.69", "H -2.55 -5.94 18.06", "H -4.69 -6.10 19.40", "H -4.43 -4.47 20.01", "H -2.51 -6.84 20.46", "H -2.27 -5.20 21.08", "H -4.41 -5.39 22.40", "H -4.64 -7.03 21.78", "H -2.25 -6.09 23.51", "H -2.44 -7.74 22.87", "H -3.60 -7.11 24.07"]}, "run_times": ["rev-vdW-DF2 relaxation of a molecule in VASP, with the learned potential PET-MAD-S choosing the steps, 4 runs (40 atoms): 436 to 760 s each on 32 vCPUs (AMD EPYC).", "single points of a molecule in VASP, in rev-vdW-DF2, optB88-vdW, BEEF-vdW (40 atoms): 299 s on 32 vCPUs (Intel Xeon).", "single points of a molecule in VASP, in r²SCAN+rVV10 (40 atoms): 511 s on 32 vCPUs (AMD EPYC).", "rev-vdW-DF2 relaxation of a molecule in VASP, with the learned potential PET-MAD-S choosing the steps (2 atoms): 160 s on 8 vCPUs (AMD EPYC).", "single points of a molecule in VASP, in rev-vdW-DF2, optB88-vdW, BEEF-vdW (2 atoms): 206 s on 8 vCPUs (AMD EPYC).", "single points of a molecule in VASP, in r²SCAN+rVV10 (2 atoms): 183 s on 8 vCPUs (AMD EPYC).", "search over packings with the learned potential PET-MAD-S and D3, 18 runs (28 to 63 atoms): 119 to 643 s each on 16 vCPUs (AMD EPYC, Intel Xeon).", "rev-vdW-DF2 relaxation in VASP, with the learned potential PET-MAD-S choosing the steps, 9 runs (55 to 63 atoms): 5,287 to 23,678 s each on 32 vCPUs (AMD EPYC).", "rev-vdW-DF2 relaxation in VASP, with the learned potential PET-MAD-S choosing the steps, 8 runs (16 to 24 atoms): 1,306 to 2,509 s each on 16 vCPUs (AMD EPYC).", "single points in VASP, in rev-vdW-DF2, optB88-vdW, BEEF-vdW, with spin, 10 runs (16 to 63 atoms): 2,346 to 7,296 s each on 32 vCPUs (AMD EPYC, Intel Xeon).", "single points in VASP, in r²SCAN+rVV10, with spin, 6 runs (16 to 63 atoms): 3,014 to 14,520 s each on 32 vCPUs (AMD EPYC, Intel Xeon)."]}